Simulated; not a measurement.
{"material": "P-43m Cu₃NbS₄(100) on Pm-3m SrTiO₃(100)", "family": "junctions of semiconductors and insulators", "design": {"substrate": "SrTiO3", "film": "Cu3NbS4", "fit": 1}, "method": "One abrupt interface between two stoichiometric slabs in vacuum, at 0 K, with the film strained to the substrate. Indices are on the axes of each space group's standard setting. Each crystal was relaxed beforehand in r²SCAN+rVV10 in VASP. The learned potential PET-MAD ranked its faces and endings, and with D3 chose the arrangement, and but for magnetic metals and some other magnets set the film's thinning and inner displacements and each slab's far face, which DFT holds as they are. r²SCAN+rVV10 in our DFT code (PAW, 480 eV, dipole correction) relaxed up to 6 Å on each side of the interface, and the same atoms of each slab alone, for up to three pairs of endings. The values are those of the pair with the highest work of separation less the cost of its two cuts, which is the potential's less what the bare slabs gain in DFT. That pair's bare film is then compared, by its shape, with a table, made once beforehand, of the substrates that this library's calculations relaxed for the same cut of its face. Here the most like of them lies clearly above the lowest in a cell that tiles this one, of those with no more paired anions. So the film is also started from that lowest slab, strained to fit, and relaxed and run in the same way as the search's. It ends 0.27 J/m² lower, so the work of separation, the film's bare levels and the dipole are that film's. The field that carries the film's band edges to the interface in the joined cell is still fitted with the search's own film. Band edges are those of the unstrained bulk crystals in HSE06, plus any spin–orbit shift, lined up by the atoms' potentials in each slab's middle, and followed to the interface along any field there. The spin–orbit shifts of SrTiO₃ and Cu₃NbS₄ are from r²SCAN in VASP.", "check_against_measurements": {"summary": "The valence offsets were compared with published measurements on 103 pairs, whatever face was measured, and the conduction offsets on 40, many of them derived from measured gaps. They were 0.91 and 0.93 eV off (root mean square). Half of the valence offsets were within 0.38 eV, but 19 missed by over 1 eV, and the worst by 3.9 eV. Sorted afterwards, those with a face that is said to be made neutral by a partly filled plane, or with a warning of a field, did no better than predicting no change, and those with a gap of over 6 eV were about 1.2 eV off. The work and the dipole are unchecked. About a fifth of the library was added after this comparison: most of its magnets, ordered alloys and semimetals, every crystal of over 24 atoms, and those with Pr, Nd or a noble gas.", "properties": {"valence offset": {"bar": "missed, with a mean error in a change of 0.92 eV, against a bar of 0.35 and 1.76 for predicting no change", "least_change_taken_as_resolved": "0.95 eV"}, "conduction offset": {"bar": "missed, with a mean error in a change of 0.70 eV, against a bar of 0.35 and 1.42 for predicting no change", "least_change_taken_as_resolved": "0.95 eV"}}}, "warnings": ["Nothing tests how far the two crystals would react in time, or whether this interface could be grown. Other faces, endings or oxygen contents can give very different values."], "caution": "Some of these results are doubtful; see the notes after them.", "substrate": {"formula": "SrTiO3", "space_group": "Pm-3m", "lattice_lengths_A": [3.902, 3.902, 3.902], "face": "(100)", "cells_in_the_ending": 1, "outer_planes_before_relaxing": "SrO, TiO₂ at 2.0 Å", "on_the_relaxed_bare_face": "each element's outermost atom lies at a depth of 0.0 Å for O, 0.2 Å for Sr and 1.9 Å for Ti", "hse06_gap_eV": 3.34, "r2scan_rvv10_gap_without_spin_orbit_coupling_eV": 2.27, "spin_orbit_coupling_included": true, "bare_ionisation_energy_eV": 4.6, "bare_electron_affinity_eV": 1.27}, "film": {"formula": "Cu3NbS4", "space_group": "P-43m", "lattice_lengths_A": [5.448, 5.448, 5.448], "face": "(100)", "cells_in_the_ending": 2, "outer_planes_before_relaxing": "Cu, S₄ at 1.4 Å, Cu₄Nb₂ at 2.7 Å", "on_the_relaxed_bare_face": "each element's outermost atom lies at a depth of 0.0 Å for S, 1.2 Å for Nb and 1.3 Å for Cu", "note": "The lattice lengths are the unstrained crystal's, and the bare levels the strained film's.", "hse06_gap_eV": 2.58, "r2scan_rvv10_gap_without_spin_orbit_coupling_eV": 1.81, "spin_orbit_coupling_included": true, "bare_ionisation_energy_eV": 6.69, "bare_electron_affinity_eV": 4.11}, "fit": "2 cells of Cu₃NbS₄(100) on 4 of SrTiO₃(100), with [011] along [010], in 60.9 Å² and 164 atoms; the film is strained by +1.3% and +1.3% in the plane and −0.2% along its normal", "values": {"valence_offset_eV": -0.13, "conduction_offset_eV": -0.89, "work_of_separation_J_per_m2": 0.72, "shortest_distance_across_A": 1.82, "interface_dipole_eV": 1.95, "alignment": "between types I and II, as the two valence edges are nearly level"}, "standard_errors": {"valence_offset_eV": 0.64, "conduction_offset_eV": 0.64, "work_of_separation_J_per_m2": 0.01, "shortest_distance_across_A": 0.12, "interface_dipole_eV": 0.63}, "definitions": {"valence_offset_eV": "The film's valence edge less the substrate's.", "conduction_offset_eV": "The film's conduction edge less the substrate's.", "work_of_separation_J_per_m2": "The energy to part the interface into two relaxed slabs, with the film still strained.", "shortest_distance_across_A": "The shortest distance between an atom of the substrate and one of the film.", "interface_dipole_eV": "How far joining raises the film's levels against the substrate's, from where a common vacuum level puts them.", "standard_errors": "Rough allowances for tied endings or joined cells, a field in a slab, charge in r²SCAN's bands or a semimetal's gap on the k-mesh. They aren't statistical, and leave out the method's own error."}, "search": ["the learned potential PET-MAD, with D3's dispersion, relaxed 32 placings of 2 pairs of endings, and has a work of separation of 1.11 J/m² for this one, against its own bare slabs", "SrTiO₃ ends, before relaxing and in one cell of its face, in SrO, TiO₂ at 2.0 Å", "Cu₃NbS₄(100) is made neutral by a partly filled outer plane, and ends, before relaxing and in 2 cells of its face, in Cu, S₄ at 1.4 Å, Cu₄Nb₂ at 2.7 Å"], "other_endings": ["with SrTiO₃ ending in TiO₂, SrO at 2.0 Å, the search's own cells rank 0.01 J/m² behind in the same DFT, and that pair was taken no further", "another pair of endings ties with the first, in this ranking or in the potential's alone, so its values could have come first"], "bonding": "shortest distance across 1.82 Å (Cu–O, the film's atom first); contacts within 1.17 times their covalent radii and 0.7 Å of both atoms' shortest: Cu–O 1.6 per nm² at 1.82 Å, S–Sr 6.6 per nm² at 3.22–3.30 Å", "structure": {"cell_A": [[7.804, 0.0, 0.0], [0.0, 7.804, 0.0], [0.0, 0.0, 53.76]], "symbols": "Ti O O Sr O Ti O O Sr O Ti O O Sr O Ti O O Sr O Ti O O Sr O Ti O O Sr O Ti O O Sr O Ti O O Sr O Ti O O Sr O Ti O O Sr O Ti O O Sr O Ti O O Sr O Ti O O Sr O Ti O O Sr O Ti O O Sr O Ti O O Sr O Ti O O Sr O Ti O O Sr O Ti O O Sr O Ti O O Sr O Cu S S S S Cu Cu Nb Cu Cu Nb S S S S Cu Cu S S S S Cu Cu Nb Cu Cu Nb S S S S Cu Cu S S S S Cu Cu Nb Cu Cu Nb S S S S Cu Cu S S S S Cu Cu Nb Cu Cu Nb S S S S Cu", "substrate_atoms": 100, "positions_from_the_learned_potential_A": [[1.89, 1.9, 6.74], [0.05, 1.98, 6.66], [1.99, 0.03, 6.65], [7.77, 7.79, 8.48], [1.97, 1.96, 8.58], [1.91, 1.95, 10.55], [0.02, 1.95, 10.53], [1.98, 0.0, 10.54], [0.0, 0.0, 12.47], [1.95, 1.95, 12.47], [1.95, 1.95, 14.43], [0.0, 1.95, 14.43], [1.95, 0.0, 14.43], [0.0, 0.0, 16.38], [1.95, 1.95, 16.38], [1.95, 1.95, 18.33], [0.0, 1.95, 18.33], [1.95, 0.0, 18.33], [0.01, 0.01, 20.26], [1.95, 1.94, 20.24], [1.95, 1.92, 22.27], [0.0, 1.85, 22.21], [2.06, 7.8, 22.22], [0.0, 7.8, 24.07], [1.96, 1.99, 24.13], [1.89, 5.81, 6.74], [0.05, 5.88, 6.66], [1.99, 3.94, 6.65], [7.77, 3.89, 8.48], [1.97, 5.86, 8.58], [1.91, 5.85, 10.55], [0.02, 5.85, 10.53], [1.98, 3.9, 10.54], [0.0, 3.9, 12.47], [1.95, 5.85, 12.47], [1.95, 5.85, 14.43], [0.0, 5.85, 14.43], [1.95, 3.9, 14.43], [0.0, 3.9, 16.38], [1.95, 5.85, 16.38], [1.95, 5.85, 18.33], [0.0, 5.85, 18.33], [1.95, 3.9, 18.33], [0.0, 3.88, 20.25], [1.96, 5.86, 20.24], [1.94, 5.84, 22.3], [7.8, 5.95, 22.22], [1.86, 3.9, 22.18], [0.06, 3.82, 24.02], [1.95, 5.84, 24.14], [5.79, 1.9, 6.74], [3.95, 1.98, 6.66], [5.89, 0.03, 6.65], [3.87, 7.79, 8.48], [5.87, 1.96, 8.58], [5.81, 1.95, 10.55], [3.92, 1.95, 10.53], [5.88, 0.0, 10.54], [3.9, 0.0, 12.47], [5.85, 1.95, 12.47], [5.85, 1.95, 14.43], [3.9, 1.95, 14.43], [5.85, 0.0, 14.43], [3.9, 0.0, 16.38], [5.85, 1.95, 16.38], [5.85, 1.95, 18.33], [3.9, 1.95, 18.33], [5.85, 0.0, 18.33], [3.89, 0.0, 20.25], [5.86, 1.97, 20.24], [5.84, 1.93, 22.3], [3.9, 2.04, 22.19], [5.76, 7.8, 22.21], [3.89, 7.8, 24.07], [5.84, 1.96, 24.13], [5.79, 5.81, 6.74], [3.95, 5.88, 6.66], [5.89, 3.94, 6.65], [3.87, 3.89, 8.48], [5.87, 5.86, 8.58], [5.81, 5.85, 10.55], [3.92, 5.85, 10.53], [5.88, 3.9, 10.54], [3.9, 3.9, 12.47], [5.85, 5.85, 12.47], [5.85, 5.85, 14.43], [3.9, 5.85, 14.43], [5.85, 3.9, 14.43], [3.9, 3.9, 16.38], [5.85, 5.85, 16.38], [5.85, 5.85, 18.33], [3.9, 5.85, 18.33], [5.85, 3.9, 18.33], [3.88, 3.89, 20.25], [5.85, 5.84, 20.28], [5.84, 5.84, 22.22], [3.92, 5.75, 22.25], [5.96, 3.92, 22.27], [3.83, 3.82, 24.02], [5.88, 5.98, 24.23], [1.93, 0.77, 47.11], [1.94, 6.66, 45.95], [1.94, 2.68, 45.94], [5.84, 2.69, 45.94], [5.84, 6.64, 45.93], [7.75, 6.65, 44.62], [3.94, 6.66, 44.62], [1.94, 0.76, 44.59], [3.94, 2.67, 44.62], [7.75, 2.67, 44.62], [5.84, 4.66, 44.77], [3.83, 0.76, 43.28], [0.05, 0.76, 43.28], [7.71, 4.66, 43.38], [3.97, 4.66, 43.38], [1.94, 0.76, 41.91], [5.84, 4.66, 41.99], [1.95, 6.67, 40.56], [1.94, 2.65, 40.56], [5.85, 2.77, 40.56], [5.84, 6.55, 40.56], [7.79, 6.61, 39.24], [3.9, 6.62, 39.23], [1.94, 0.76, 39.23], [3.89, 2.71, 39.24], [7.8, 2.71, 39.23], [5.85, 4.66, 39.23], [3.83, 0.77, 37.91], [0.06, 0.76, 37.91], [7.74, 4.67, 37.91], [3.96, 4.66, 37.91], [1.94, 0.76, 36.51], [5.84, 4.66, 36.51], [1.95, 6.67, 35.12], [1.94, 2.65, 35.12], [5.85, 2.77, 35.12], [5.84, 6.55, 35.12], [7.79, 6.61, 33.8], [3.9, 6.62, 33.79], [1.94, 0.76, 33.8], [3.89, 2.71, 33.8], [7.8, 2.71, 33.79], [5.85, 4.66, 33.8], [3.83, 0.77, 32.47], [0.06, 0.76, 32.47], [7.74, 4.67, 32.47], [3.96, 4.66, 32.47], [1.94, 0.79, 31.05], [5.84, 4.63, 31.12], [1.95, 6.72, 29.66], [1.95, 2.64, 29.62], [5.85, 2.74, 29.74], [5.85, 6.54, 29.78], [7.75, 6.67, 28.45], [3.95, 6.67, 28.45], [1.95, 0.76, 28.26], [3.94, 2.68, 28.42], [7.76, 2.68, 28.41], [5.85, 4.65, 28.46], [3.95, 0.76, 27.1], [7.75, 0.76, 27.1], [7.75, 4.72, 27.11], [3.95, 4.72, 27.11], [5.84, 5.34, 25.96]], "relaxed_positions_A": [[1.89, 1.9, 6.74], [0.05, 1.98, 6.66], [1.99, 0.03, 6.65], [7.77, 7.79, 8.48], [1.97, 1.96, 8.58], [1.91, 1.95, 10.55], [0.02, 1.95, 10.53], [1.98, 0.0, 10.54], [0.0, 0.0, 12.47], [1.95, 1.95, 12.47], [1.95, 1.95, 14.43], [0.0, 1.95, 14.43], [1.95, 0.0, 14.43], [0.0, 0.0, 16.38], [1.95, 1.95, 16.38], [1.95, 1.95, 18.33], [0.0, 1.95, 18.33], [1.95, 0.0, 18.33], [0.02, 0.01, 20.24], [1.95, 1.94, 20.26], [1.95, 1.92, 22.27], [0.0, 1.89, 22.22], [2.01, 7.8, 22.23], [0.01, 7.8, 24.05], [1.95, 1.99, 24.15], [1.89, 5.81, 6.74], [0.05, 5.88, 6.66], [1.99, 3.94, 6.65], [7.77, 3.89, 8.48], [1.97, 5.86, 8.58], [1.91, 5.85, 10.55], [0.02, 5.85, 10.53], [1.98, 3.9, 10.54], [0.0, 3.9, 12.47], [1.95, 5.85, 12.47], [1.95, 5.85, 14.43], [0.0, 5.85, 14.43], [1.95, 3.9, 14.43], [0.0, 3.9, 16.38], [1.95, 5.85, 16.38], [1.95, 5.85, 18.33], [0.0, 5.85, 18.33], [1.95, 3.9, 18.33], [0.02, 3.88, 20.24], [1.95, 5.86, 20.26], [1.95, 5.84, 22.29], [7.79, 5.9, 22.25], [1.9, 3.9, 22.19], [0.06, 3.84, 24.0], [1.95, 5.84, 24.16], [5.79, 1.9, 6.74], [3.95, 1.98, 6.66], [5.89, 0.03, 6.65], [3.87, 7.79, 8.48], [5.87, 1.96, 8.58], [5.81, 1.95, 10.55], [3.92, 1.95, 10.53], [5.88, 0.0, 10.54], [3.9, 0.0, 12.47], [5.85, 1.95, 12.47], [5.85, 1.95, 14.43], [3.9, 1.95, 14.43], [5.85, 0.0, 14.43], [3.9, 0.0, 16.38], [5.85, 1.95, 16.38], [5.85, 1.95, 18.33], [3.9, 1.95, 18.33], [5.85, 0.0, 18.33], [3.89, 0.01, 20.24], [5.86, 1.96, 20.26], [5.85, 1.93, 22.3], [3.9, 2.0, 22.21], [5.8, 7.79, 22.24], [3.89, 7.8, 24.05], [5.85, 1.96, 24.16], [5.79, 5.81, 6.74], [3.95, 5.88, 6.66], [5.89, 3.94, 6.65], [3.87, 3.89, 8.48], [5.87, 5.86, 8.58], [5.81, 5.85, 10.55], [3.92, 5.85, 10.53], [5.88, 3.9, 10.54], [3.9, 3.9, 12.47], [5.85, 5.85, 12.47], [5.85, 5.85, 14.43], [3.9, 5.85, 14.43], [5.85, 3.9, 14.43], [3.9, 3.9, 16.38], [5.85, 5.85, 16.38], [5.85, 5.85, 18.33], [3.9, 5.85, 18.33], [5.85, 3.9, 18.33], [3.88, 3.88, 20.24], [5.85, 5.85, 20.3], [5.85, 5.84, 22.2], [3.92, 5.79, 22.25], [5.91, 3.92, 22.27], [3.84, 3.84, 24.0], [5.85, 5.95, 24.27], [1.93, 0.78, 47.18], [1.95, 6.67, 46.02], [1.94, 2.69, 46.01], [5.85, 2.7, 46.0], [5.85, 6.65, 46.0], [7.76, 6.67, 44.69], [3.95, 6.67, 44.69], [1.95, 0.77, 44.66], [3.95, 2.68, 44.69], [7.75, 2.68, 44.69], [5.85, 4.68, 44.84], [3.83, 0.77, 43.34], [0.06, 0.77, 43.35], [7.72, 4.67, 43.45], [3.98, 4.68, 43.45], [1.94, 0.77, 41.98], [5.85, 4.67, 42.05], [1.95, 6.68, 40.62], [1.94, 2.66, 40.63], [5.86, 2.78, 40.62], [5.85, 6.56, 40.63], [7.8, 6.63, 39.31], [3.91, 6.63, 39.3], [1.95, 0.77, 39.3], [3.9, 2.72, 39.31], [7.81, 2.72, 39.3], [5.85, 4.67, 39.3], [3.84, 0.78, 37.97], [0.06, 0.77, 37.97], [7.74, 4.68, 37.97], [3.96, 4.67, 37.97], [1.95, 0.77, 36.58], [5.85, 4.67, 36.58], [1.95, 6.68, 35.19], [1.94, 2.66, 35.19], [5.86, 2.78, 35.19], [5.85, 6.56, 35.19], [7.8, 6.63, 33.87], [3.91, 6.63, 33.86], [1.95, 0.77, 33.86], [3.9, 2.72, 33.87], [7.81, 2.72, 33.86], [5.85, 4.67, 33.86], [3.84, 0.78, 32.54], [0.06, 0.77, 32.54], [7.74, 4.68, 32.54], [3.96, 4.67, 32.54], [1.95, 0.8, 31.1], [5.85, 4.63, 31.19], [1.95, 6.74, 29.73], [1.95, 2.66, 29.69], [5.85, 2.75, 29.8], [5.85, 6.56, 29.86], [7.75, 6.7, 28.52], [3.95, 6.69, 28.52], [1.95, 0.78, 28.31], [3.94, 2.69, 28.46], [7.77, 2.69, 28.46], [5.85, 4.67, 28.52], [3.96, 0.77, 27.17], [7.75, 0.77, 27.17], [7.73, 4.75, 27.17], [3.97, 4.75, 27.16], [5.85, 5.33, 25.99]], "largest_force_eV_per_A": 0.074}, "notes_on_the_results": {"warnings": ["Cu₃NbS₄'s bare levels, and so the dipole, are those of its partly filled plane, and may be far from a real surface's. So may the line-up, where the crystals hardly bond.", "Alone, the slab of Cu₃NbS₄ has rearranged, moving an atom of Cu by 3.9 Å. Its bare levels are that slab's, and the work is measured against it.", "The joined cell is the search's own, and wasn't started again from the lower bare film, so it may not be the lowest. A lower one would have a higher work, and could have another line-up and dipole.", "The comparison with measurements had each search's own bare slabs and joined cell, so it doesn't test a work that is found this way."]}, "run_times": ["structure search with the learned potential PET-MAD and D3 (164 atoms): 291 s on 16 vCPUs (Intel Xeon).", "r²SCAN+rVV10 potentials and edges of a bulk crystal in our DFT code, 2 runs (5 to 8 atoms): 4 to 8 s each on 16 vCPUs (AMD EPYC, Intel Xeon).", "HSE06 band edges of a bulk crystal in our DFT code, 2 runs (5 to 8 atoms): 5 to 28 s each on 16 vCPUs (AMD EPYC, Intel Xeon).", "r²SCAN+rVV10 relaxation of a slab in our DFT code, 5 runs (64 to 164 atoms): 35 to 553 s each on 16 vCPUs (AMD EPYC).", "r²SCAN+rVV10 single point of a slab in our DFT code, 5 runs (64 to 164 atoms): 46 to 474 s each on 16 vCPUs (AMD EPYC).", "r²SCAN+rVV10 relaxation of the film that starts from the table's slab in our DFT code (64 atoms): 92 s on 16 vCPUs (Intel Xeon).", "r²SCAN+rVV10 single point of the film that starts from the table's slab in our DFT code (64 atoms): 94 s on 16 vCPUs (Intel Xeon).", "HSE06 band edges of SrTiO₃, at listed points and over the zone, in our DFT code (5 atoms): 12 s on 16 vCPUs (Intel Xeon).", "HSE06 band edges of Cu₃NbS₄, at listed points and over the zone, in our DFT code (8 atoms): 17 s on 16 vCPUs (AMD EPYC)."]}